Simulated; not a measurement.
{"material": "P6₃/mmc Zr₃Al₃C₅(0001) on I4₁/amd ScPO₄(100)", "family": "metals on semiconductors and insulators", "design": {"substrate": "ScPO4", "film": "Zr3Al3C5", "fit": 1}, "method": "One abrupt interface between two stoichiometric slabs in vacuum, at 0 K, with the film strained to the substrate. Indices are on the axes of each space group's standard setting. Each crystal was relaxed beforehand in r²SCAN+rVV10 in VASP. The learned potential PET-MAD ranked its faces and endings, and with D3 chose the arrangement, and but for magnetic metals and some other magnets set the film's thinning and inner displacements and each slab's far face, which DFT holds as they are. r²SCAN+rVV10 in our DFT code (PAW, 480 eV, dipole correction) relaxed up to 6 Å on each side of the interface, and the same atoms of each slab alone, for up to three pairs of endings. The values are those of the pair with the highest work of separation less the cost of its two cuts, which is the potential's less what the bare slabs gain in DFT. Band edges are those of the unstrained bulk crystals in HSE06, plus any spin–orbit shift from r²SCAN in VASP, lined up by the atoms' potentials in each slab's middle, and followed to the interface along any field there.", "check_against_measurements": {"summary": "The barriers were compared with published measurements on 249 pairs, whatever face was measured and with a pair's two barriers related by its measured gap, and were 0.45 eV off for electrons and 0.53 for holes (root mean square), with the largest misses on wide gaps. Their differences between two substrates under one metal beat predicting none, though for electrons only narrowly without the gaps of over 5 eV, but those between two metals on one substrate didn't: they were 0.44 eV off against 0.38, though 70% of those measured at 0.2 eV or more had the right sign. The works were compared with those of 62 pairs, mostly from liquid drops on ceramics or glass and then raised by 28% (the median by which the solid metals' calculated surface energies exceed their liquids' measured surface tensions), and were 0.76 J/m² too high on average, most of all on nitrides, SiC and diamond, and their differences were worse than predicting none (1.04 against 0.54 J/m²). The dipole is unchecked. Where two metals' barriers were calculated to differ by 0.65 eV or more, the measured difference was typically a third of that, so a ranking of metals is the calculation's, and may not hold in real contacts. The 25 electron barriers that were calculated at 0.6 eV or less, with 1.5 eV or more for holes, were 0.5 eV too low on average. About a fifth of the library was added after this comparison: most of its magnets, ordered alloys and semimetals, every crystal of over 24 atoms, and those with Pr, Nd or a noble gas. Eleven electron barriers with those metals, seven of them Cr's, were then 0.77 eV off, or 0.43 without Cr on BN, which was 2.2 eV too low. Three more were stopped unfinished.", "properties": {"electron barrier": {"bar": "missed, with an error in a change of substrate of 0.63 eV, against a bar of 0.40 and 1.31 for predicting no change", "least_change_taken_as_resolved": "0.65 eV"}, "hole barrier": {"bar": "missed, with an error in a change of substrate of 0.80 eV, against a bar of 0.40 and 1.71 for predicting no change", "least_change_taken_as_resolved": "0.8 eV"}}, "failed": {"a barrier's change between two metals on one substrate": "an error of 0.44 eV, against a bar of 0.40 and 0.38 for predicting no change", "work of separation": "an error in a change of 1.04 J/m², against a bar of 0.45 and 0.54 for predicting no change"}}, "known_limit": "Against measurements of liquid metals on crystals with a gap, this method's works of separation did worse than predicting no change. They are those of ideal, clean faces, and can be many times the measured ones, above all on diamond, SiC and nitrides.", "warnings": ["Nothing tests how far the two crystals would react in time, or whether this interface could be grown. Other faces, endings or oxygen contents can give very different values."], "caution": "Some of these results are doubtful; see the notes after them.", "substrate": {"formula": "ScPO4", "space_group": "I4_1/amd", "lattice_lengths_A": [6.562, 6.562, 5.797], "face": "(100)", "cells_in_the_ending": 1, "outer_planes_before_relaxing": "O₂, Sc₂P₂O₄ at 1.2 Å, O₂ at 2.4 Å", "on_the_relaxed_bare_face": "each element's outermost atom lies at a depth of 0.0 Å for O, 1.1 Å for P and 1.2 Å for Sc", "hse06_gap_eV": 6.71, "r2scan_rvv10_gap_without_spin_orbit_coupling_eV": 5.22, "spin_orbit_coupling_included": false, "bare_ionisation_energy_eV": 9.12, "bare_electron_affinity_eV": 2.41}, "film": {"formula": "Zr3Al3C5", "space_group": "P6_3/mmc", "lattice_lengths_A": [3.344, 3.344, 27.586], "face": "(0001)", "cells_in_the_ending": 1, "outer_planes_before_relaxing": "Al, C at 0.7 Å, Zr at 2.3 Å", "on_the_relaxed_bare_face": "each element's outermost atom lies at a depth of 0.0 Å for Al, 0.6 Å for C and 2.3 Å for Zr", "note": "The lattice lengths are the unstrained crystal's, and the bare levels the strained film's.", "bare_work_function_eV": 2.91}, "fit": "4 cells of Zr₃Al₃C₅(0001) on 1 of ScPO₄(100), with [1-100] along [001], in 38.0 Å² and 116 atoms; the film is strained by +0.1% and −1.9% in the plane and +0.6% along its normal", "values": {"electron_barrier_eV": 1.55, "hole_barrier_eV": 5.16, "work_of_separation_J_per_m2": 1.59, "shortest_distance_across_A": 1.85, "interface_dipole_eV": -1.05}, "standard_errors": {}, "definitions": {"electron_barrier_eV": "The substrate's conduction edge less the Fermi level.", "hole_barrier_eV": "The Fermi level less the substrate's valence edge.", "work_of_separation_J_per_m2": "The energy to part the interface into two relaxed slabs, with the film still strained.", "shortest_distance_across_A": "The shortest distance between an atom of the substrate and one of the film.", "interface_dipole_eV": "How far joining raises the film's levels against the substrate's, from where a common vacuum level puts them."}, "search": ["the learned potential PET-MAD, with D3's dispersion, relaxed 32 placings of 2 pairs of endings, and has a work of separation of 1.69 J/m² for this one", "ScPO₄ ends, before relaxing and in one cell of its face, in O₂, Sc₂P₂O₄ at 1.2 Å, O₂ at 2.4 Å", "Zr₃Al₃C₅ ends, before relaxing and in one cell of its face, in Al, C at 0.7 Å, Zr at 2.3 Å"], "other_endings": ["in the same DFT with Zr₃Al₃C₅ ending in AlC, Al at 2.0 Å, C at 2.7 Å, which ranks 0.74 J/m² behind: electron barrier 1.50 eV, hole barrier 5.21 eV, dipole +0.44 eV and work of separation 0.85 J/m², with a bare work function of 4.35 eV for Zr₃Al₃C₅ and Al–O nearest across (its joined cell's furthest atom, of Al, moved 0.42 Å)"], "bonding": "shortest distance across 1.85 Å (Al–O, the film's atom first); contacts within 1.17 times their covalent radii and 0.7 Å of both atoms' shortest: Al–O 5.3 per nm² at 1.85–1.86 Å", "structure": {"cell_A": [[5.797, 0.0, 0.0], [0.0, 6.562, 0.0], [0.0, 0.0, 46.08]], "symbols": "O O Sc Sc P P O O O O O O O O Sc Sc P P O O O O O O O O Sc Sc P P O O O O O O O O Sc Sc P P O O O O O O O O Sc Sc P P O O O O O O O O Sc Sc P P O O O O O O Al C Al C Zr C Zr C Zr C Al Al C Al C Zr C Zr C Zr C Al Al C Al C Zr C Zr C Zr C Al Al C Al C Zr C Zr C Zr C Al", "substrate_atoms": 72, "positions_from_the_learned_potential_A": [[4.74, 3.28, 6.67], [5.4, 0.0, 6.67], [1.36, 6.56, 7.91], [2.99, 3.28, 7.92], [5.79, 3.28, 7.75], [4.35, 6.56, 7.76], [1.02, 2.11, 7.74], [3.33, 1.17, 7.74], [1.02, 4.45, 7.74], [3.33, 5.39, 7.74], [5.25, 6.56, 9.04], [4.89, 3.28, 9.04], [1.91, 6.56, 9.94], [2.43, 3.28, 9.94], [4.37, 3.28, 11.11], [5.78, 0.0, 11.12], [2.89, 6.56, 11.13], [1.45, 3.28, 11.13], [3.86, 5.37, 11.13], [0.48, 4.47, 11.13], [3.86, 1.19, 11.13], [0.48, 2.09, 11.13], [2.42, 3.28, 12.31], [1.93, 0.0, 12.31], [4.83, 3.28, 13.22], [5.32, 0.0, 13.22], [1.45, 0.0, 14.41], [2.9, 3.28, 14.41], [0.0, 3.28, 14.41], [4.35, 0.0, 14.41], [0.97, 2.1, 14.41], [3.38, 1.19, 14.41], [0.97, 4.47, 14.41], [3.38, 5.38, 14.41], [5.32, 0.0, 15.59], [4.83, 3.28, 15.59], [1.93, 0.0, 16.5], [2.42, 3.28, 16.5], [4.35, 3.28, 17.69], [0.0, 0.0, 17.69], [2.9, 0.0, 17.69], [1.45, 3.28, 17.69], [3.87, 5.38, 17.69], [0.48, 4.47, 17.69], [3.87, 1.19, 17.69], [0.48, 2.1, 17.69], [2.42, 3.28, 18.88], [1.93, 0.0, 18.88], [4.83, 3.28, 19.78], [5.32, 0.0, 19.78], [1.46, 0.0, 20.89], [2.89, 3.28, 20.89], [0.0, 3.28, 20.96], [4.35, 0.0, 20.96], [0.98, 2.1, 20.99], [3.38, 1.19, 21.0], [0.97, 4.47, 20.99], [3.37, 5.38, 20.99], [5.32, 6.56, 22.16], [4.83, 3.29, 22.16], [1.93, 6.55, 23.11], [2.41, 3.3, 23.11], [4.32, 3.28, 24.17], [0.02, 0.01, 24.17], [2.93, 0.01, 24.26], [1.42, 3.29, 24.27], [3.9, 5.38, 24.29], [0.45, 4.47, 24.31], [3.89, 1.19, 24.26], [0.46, 2.1, 24.28], [2.37, 3.29, 25.49], [1.99, 0.02, 25.49], [0.3, 0.05, 39.41], [1.28, 1.69, 39.2], [1.28, 1.7, 37.23], [0.31, 0.06, 36.34], [2.25, 0.05, 34.91], [1.28, 1.69, 33.65], [0.31, 0.06, 32.25], [2.23, 0.05, 30.85], [1.26, 1.69, 29.58], [0.29, 0.06, 27.98], [2.23, 0.05, 27.3], [0.3, 3.33, 39.41], [1.28, 4.97, 39.2], [1.28, 4.98, 37.23], [0.31, 3.34, 36.34], [2.25, 3.34, 34.91], [1.28, 4.98, 33.65], [0.31, 3.34, 32.25], [2.23, 3.33, 30.85], [1.26, 4.97, 29.59], [0.33, 3.34, 28.0], [2.27, 3.33, 27.3], [3.2, 1.69, 39.41], [4.18, 3.33, 39.2], [4.18, 3.34, 37.23], [3.21, 1.7, 36.34], [5.15, 1.7, 34.91], [4.18, 3.34, 33.65], [3.21, 1.7, 32.25], [5.14, 1.69, 30.86], [4.17, 3.33, 29.6], [3.22, 1.68, 27.98], [5.12, 1.72, 27.32], [3.2, 4.98, 39.41], [4.18, 0.05, 39.2], [4.18, 0.06, 37.23], [3.21, 4.98, 36.34], [5.15, 4.98, 34.91], [4.18, 0.05, 33.65], [3.21, 4.98, 32.25], [5.14, 4.97, 30.86], [4.17, 0.06, 29.58], [3.22, 4.98, 27.98], [5.12, 4.96, 27.34]], "relaxed_positions_A": [[4.74, 3.28, 6.67], [5.4, 0.0, 6.67], [1.36, 6.56, 7.91], [2.99, 3.28, 7.92], [5.79, 3.28, 7.75], [4.35, 6.56, 7.76], [1.02, 2.11, 7.74], [3.33, 1.17, 7.74], [1.02, 4.45, 7.74], [3.33, 5.39, 7.74], [5.25, 6.56, 9.04], [4.89, 3.28, 9.04], [1.91, 6.56, 9.94], [2.43, 3.28, 9.94], [4.37, 3.28, 11.11], [5.78, 0.0, 11.12], [2.89, 6.56, 11.13], [1.45, 3.28, 11.13], [3.86, 5.37, 11.13], [0.48, 4.47, 11.13], [3.86, 1.19, 11.13], [0.48, 2.09, 11.13], [2.42, 3.28, 12.31], [1.93, 0.0, 12.31], [4.83, 3.28, 13.22], [5.32, 0.0, 13.22], [1.45, 0.0, 14.41], [2.9, 3.28, 14.41], [0.0, 3.28, 14.41], [4.35, 0.0, 14.41], [0.97, 2.1, 14.41], [3.38, 1.19, 14.41], [0.97, 4.47, 14.41], [3.38, 5.38, 14.41], [5.32, 0.0, 15.59], [4.83, 3.28, 15.59], [1.93, 0.0, 16.5], [2.42, 3.28, 16.5], [4.35, 3.28, 17.69], [0.0, 0.0, 17.69], [2.9, 0.0, 17.69], [1.45, 3.28, 17.69], [3.87, 5.38, 17.69], [0.48, 4.47, 17.69], [3.87, 1.19, 17.69], [0.48, 2.1, 17.69], [2.42, 3.28, 18.88], [1.93, 0.0, 18.88], [4.83, 3.28, 19.78], [5.32, 0.0, 19.78], [1.44, 0.0, 20.97], [2.91, 3.28, 20.97], [0.0, 3.28, 20.97], [4.35, 0.0, 20.98], [0.98, 2.1, 20.98], [3.37, 1.19, 20.98], [0.98, 4.47, 20.97], [3.37, 5.38, 20.98], [5.33, 6.56, 22.16], [4.83, 3.29, 22.16], [1.89, 6.56, 23.1], [2.45, 3.3, 23.09], [4.35, 3.29, 24.27], [-0.0, 0.01, 24.27], [2.92, 0.01, 24.23], [1.44, 3.29, 24.24], [3.88, 5.38, 24.22], [0.47, 4.48, 24.23], [3.88, 1.2, 24.2], [0.48, 2.1, 24.21], [2.37, 3.29, 25.48], [1.99, 0.02, 25.48], [0.27, 0.04, 39.42], [1.25, 1.68, 39.2], [1.25, 1.68, 37.23], [0.28, 0.04, 36.35], [2.22, 0.04, 34.92], [1.25, 1.68, 33.66], [0.29, 0.04, 32.26], [2.22, 0.04, 30.88], [1.23, 1.68, 29.58], [0.29, 0.04, 28.05], [2.21, 0.03, 27.32], [0.27, 3.32, 39.42], [1.25, 4.96, 39.2], [1.25, 4.96, 37.23], [0.28, 3.32, 36.35], [2.22, 3.32, 34.92], [1.25, 4.96, 33.66], [0.29, 3.32, 32.26], [2.22, 3.32, 30.88], [1.23, 4.96, 29.58], [0.31, 3.32, 28.05], [2.24, 3.31, 27.32], [3.17, 1.68, 39.42], [4.15, 3.32, 39.2], [4.15, 3.32, 37.23], [3.18, 1.68, 36.35], [5.12, 1.68, 34.92], [4.15, 3.32, 33.66], [3.18, 1.68, 32.25], [5.11, 1.68, 30.87], [4.15, 3.32, 29.6], [3.18, 1.67, 28.04], [5.1, 1.69, 27.3], [3.17, 4.96, 39.42], [4.15, 0.03, 39.2], [4.15, 0.04, 37.23], [3.18, 4.96, 36.35], [5.12, 4.96, 34.92], [4.15, 0.04, 33.66], [3.18, 4.96, 32.25], [5.12, 4.96, 30.87], [4.15, 0.04, 29.58], [3.18, 4.96, 28.03], [5.1, 4.94, 27.31]], "largest_force_eV_per_A": 0.032}, "notes_on_the_results": {"warnings": ["Zr₃Al₃C₅ has few states at its Fermi level, which its faces, strain or doping can therefore move, and it's calculated without spin–orbit coupling."]}, "run_times": ["structure search with the learned potential PET-MAD and D3 (116 atoms): 335 s on 16 vCPUs (AMD EPYC).", "r²SCAN+rVV10 potentials and edges of a bulk crystal in our DFT code (12 atoms): 5 s on 16 vCPUs (AMD EPYC).", "HSE06 band edges of a bulk crystal in our DFT code (12 atoms): 14 s on 16 vCPUs (AMD EPYC).", "r²SCAN+rVV10 relaxation of a slab in our DFT code, 5 runs (44 to 116 atoms): 72 to 508 s each on 16 vCPUs (AMD EPYC, Intel Xeon).", "r²SCAN+rVV10 single point of a slab in our DFT code, 2 runs (116 atoms): 253 to 338 s each on 60 vCPUs (Intel Xeon).", "r²SCAN+rVV10 single point of a slab in our DFT code, 3 runs (44 to 72 atoms): 106 to 326 s each on 16 vCPUs (Intel Xeon)."]}